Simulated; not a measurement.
{"material": "P-3m1 Sc₂C(0001) on I4₁/amd YPO₄(100)", "family": "metals on semiconductors and insulators", "design": {"substrate": "YPO4", "film": "Sc2C", "fit": 1}, "method": "One abrupt interface between two stoichiometric slabs in vacuum, at 0 K, with the film strained to the substrate. Indices are on the axes of each space group's standard setting. Each crystal was relaxed beforehand in r²SCAN+rVV10 in VASP. The learned potential PET-MAD ranked its faces and endings, and with D3 chose the arrangement, and but for magnetic metals and some other magnets set the film's thinning and inner displacements and each slab's far face, which DFT holds as they are. r²SCAN+rVV10 in our DFT code (PAW, 480 eV, dipole correction) relaxed up to 6 Å on each side of the interface, and the same atoms of each slab alone, for up to three pairs of endings. The values are those of the pair with the highest work of separation less the cost of its two cuts, which is the potential's less what the bare slabs gain in DFT. Band edges are those of the unstrained bulk crystals in HSE06, plus any spin–orbit shift from r²SCAN in VASP, lined up by the atoms' potentials in each slab's middle, and followed to the interface along any field there.", "check_against_measurements": {"summary": "The barriers were compared with published measurements on 249 pairs, whatever face was measured and with a pair's two barriers related by its measured gap, and were 0.45 eV off for electrons and 0.53 for holes (root mean square), with the largest misses on wide gaps. Their differences between two substrates under one metal beat predicting none, though for electrons only narrowly without the gaps of over 5 eV, but those between two metals on one substrate didn't: they were 0.44 eV off against 0.38, though 70% of those measured at 0.2 eV or more had the right sign. The works were compared with those of 62 pairs, mostly from liquid drops on ceramics or glass and then raised by 28% (the median by which the solid metals' calculated surface energies exceed their liquids' measured surface tensions), and were 0.76 J/m² too high on average, most of all on nitrides, SiC and diamond, and their differences were worse than predicting none (1.04 against 0.54 J/m²). The dipole is unchecked. Where two metals' barriers were calculated to differ by 0.65 eV or more, the measured difference was typically a third of that, so a ranking of metals is the calculation's, and may not hold in real contacts. The 25 electron barriers that were calculated at 0.6 eV or less, with 1.5 eV or more for holes, were 0.5 eV too low on average. About a fifth of the library was added after this comparison: most of its magnets, ordered alloys and semimetals, every crystal of over 24 atoms, and those with Pr, Nd or a noble gas. Eleven electron barriers with those metals, seven of them Cr's, were then 0.77 eV off, or 0.43 without Cr on BN, which was 2.2 eV too low. Three more were stopped unfinished.", "properties": {"electron barrier": {"bar": "missed, with an error in a change of substrate of 0.63 eV, against a bar of 0.40 and 1.31 for predicting no change", "least_change_taken_as_resolved": "0.65 eV"}, "hole barrier": {"bar": "missed, with an error in a change of substrate of 0.80 eV, against a bar of 0.40 and 1.71 for predicting no change", "least_change_taken_as_resolved": "0.8 eV"}}, "failed": {"a barrier's change between two metals on one substrate": "an error of 0.44 eV, against a bar of 0.40 and 0.38 for predicting no change", "work of separation": "an error in a change of 1.04 J/m², against a bar of 0.45 and 0.54 for predicting no change"}}, "known_limit": "Against measurements of liquid metals on crystals with a gap, this method's works of separation did worse than predicting no change. They are those of ideal, clean faces, and can be many times the measured ones, above all on diamond, SiC and nitrides.", "warnings": ["Nothing tests how far the two crystals would react in time, or whether this interface could be grown. Other faces, endings or oxygen contents can give very different values."], "substrate": {"formula": "YPO4", "space_group": "I4_1/amd", "lattice_lengths_A": [6.861, 6.861, 6.022], "face": "(100)", "cells_in_the_ending": 1, "outer_planes_before_relaxing": "O₂, Y₂P₂O₄ at 1.2 Å, O₂ at 2.4 Å", "on_the_relaxed_bare_face": "each element's outermost atom lies at a depth of 0.0 Å for O, 1.1 Å for P and 1.2 Å for Y", "hse06_gap_eV": 7.87, "r2scan_rvv10_gap_without_spin_orbit_coupling_eV": 6.61, "spin_orbit_coupling_included": true, "bare_ionisation_energy_eV": 8.81, "bare_electron_affinity_eV": 0.93}, "film": {"formula": "Sc2C", "space_group": "P-3m1", "lattice_lengths_A": [3.322, 3.322, 5.645], "face": "(0001)", "cells_in_the_ending": 1, "outer_planes_before_relaxing": "Sc, C at 1.2 Å, Sc at 2.5 Å", "on_the_relaxed_bare_face": "each element's outermost atom lies at a depth of 0.0 Å for Sc and 1.0 Å for C", "note": "The lattice lengths are the unstrained crystal's, and the bare levels the strained film's.", "bare_work_function_eV": 3.97}, "fit": "4 cells of Sc₂C(0001) on 1 of YPO₄(100), with [1-100] along [001], in 41.3 Å² and 108 atoms; the film is strained by +4.7% and +3.3% in the plane and −1.1% along its normal", "values": {"electron_barrier_eV": 2.78, "hole_barrier_eV": 5.09, "work_of_separation_J_per_m2": 1.31, "shortest_distance_across_A": 2.13, "interface_dipole_eV": 0.26}, "standard_errors": {}, "definitions": {"electron_barrier_eV": "The substrate's conduction edge less the Fermi level.", "hole_barrier_eV": "The Fermi level less the substrate's valence edge.", "work_of_separation_J_per_m2": "The energy to part the interface into two relaxed slabs, with the film still strained.", "shortest_distance_across_A": "The shortest distance between an atom of the substrate and one of the film.", "interface_dipole_eV": "How far joining raises the film's levels against the substrate's, from where a common vacuum level puts them."}, "search": ["the learned potential PET-MAD, with D3's dispersion, relaxed 32 placings, and has a work of separation of 1.69 J/m² for this one", "YPO₄ ends, before relaxing and in one cell of its face, in O₂, Y₂P₂O₄ at 1.2 Å, O₂ at 2.4 Å", "Sc₂C ends, before relaxing and in one cell of its face, in Sc, C at 1.2 Å, Sc at 2.5 Å"], "other_endings": [], "bonding": "shortest distance across 2.13 Å (Sc–O, the film's atom first); contacts within 1.17 times their covalent radii and 0.7 Å of both atoms' shortest: Sc–O 4.8 per nm² at 2.13–2.19 Å, Sc–Y 9.7 per nm² at 3.82–3.98 Å", "structure": {"cell_A": [[6.022, 0.0, 0.0], [0.0, 6.861, 0.0], [0.0, 0.0, 48.0]], "symbols": "O O Y Y P P O O O O O O O O Y Y P P O O O O O O O O Y Y P P O O O O O O O O Y Y P P O O O O O O O O Y Y P P O O O O O O O O Y Y P P O O O O O O Sc C Sc Sc C Sc Sc C Sc Sc C Sc Sc C Sc Sc C Sc Sc C Sc Sc C Sc Sc C Sc Sc C Sc Sc C Sc Sc C Sc", "substrate_atoms": 72, "positions_from_the_learned_potential_A": [[5.03, 3.43, 6.6], [5.51, 6.86, 6.6], [1.41, 6.86, 7.84], [3.1, 3.43, 7.84], [0.02, 3.43, 7.72], [4.5, 6.86, 7.72], [1.02, 2.24, 7.71], [3.49, 1.19, 7.71], [1.02, 4.62, 7.7], [3.49, 5.67, 7.7], [5.39, 6.86, 9.01], [5.15, 3.43, 9.01], [2.03, 6.86, 10.02], [2.48, 3.43, 10.02], [4.53, 3.43, 11.22], [6.0, 0.0, 11.22], [3.0, 6.86, 11.22], [1.51, 3.43, 11.23], [3.96, 5.66, 11.23], [0.56, 4.64, 11.23], [3.96, 1.21, 11.23], [0.56, 2.23, 11.23], [2.46, 3.43, 12.43], [2.05, 0.0, 12.43], [5.07, 3.43, 13.46], [5.47, 0.0, 13.46], [1.51, 6.86, 14.66], [3.01, 3.43, 14.66], [0.0, 3.43, 14.66], [4.52, 0.0, 14.66], [0.96, 2.23, 14.66], [3.56, 1.2, 14.66], [0.96, 4.63, 14.66], [3.56, 5.66, 14.66], [5.47, 0.0, 15.87], [5.07, 3.43, 15.87], [2.05, 0.0, 16.89], [2.46, 3.43, 16.89], [4.52, 3.43, 18.09], [0.0, 0.0, 18.09], [3.01, 0.0, 18.09], [1.51, 3.43, 18.09], [3.97, 5.66, 18.09], [0.55, 4.63, 18.09], [3.97, 1.2, 18.09], [0.55, 2.23, 18.09], [2.46, 3.43, 19.3], [2.05, 0.0, 19.3], [5.07, 3.43, 20.32], [5.47, 0.0, 20.32], [1.51, 6.86, 21.46], [3.01, 3.43, 21.47], [6.01, 3.43, 21.53], [4.52, 6.86, 21.52], [0.95, 2.23, 21.55], [3.56, 1.2, 21.54], [0.95, 4.63, 21.54], [3.56, 5.66, 21.54], [5.48, 6.86, 22.73], [5.06, 3.43, 22.74], [2.08, 6.85, 23.76], [2.41, 3.43, 23.77], [4.46, 3.42, 24.97], [0.05, 6.86, 24.91], [3.07, 6.85, 24.92], [1.45, 3.43, 24.96], [4.03, 5.65, 24.95], [0.49, 4.63, 25.03], [4.02, 1.2, 24.94], [0.49, 2.22, 25.01], [2.39, 3.42, 26.16], [2.15, 6.86, 26.15], [4.41, 6.83, 41.4], [3.41, 5.11, 40.3], [5.42, 5.11, 39.05], [4.4, 6.86, 36.03], [3.4, 5.14, 34.83], [5.41, 5.14, 33.62], [4.42, 6.85, 30.57], [3.43, 5.15, 29.32], [5.4, 5.12, 28.21], [4.41, 3.4, 41.4], [3.41, 1.68, 40.3], [5.42, 1.68, 39.05], [4.4, 3.43, 36.03], [3.4, 1.71, 34.83], [5.41, 1.71, 33.62], [4.44, 3.42, 30.58], [3.43, 1.69, 29.32], [5.39, 1.71, 28.21], [1.4, 1.68, 41.4], [0.4, 6.83, 40.3], [2.41, 6.83, 39.05], [1.39, 1.71, 36.03], [0.39, 6.85, 34.83], [2.4, 6.85, 33.62], [1.4, 1.71, 30.57], [0.41, 6.85, 29.35], [2.39, 6.85, 28.23], [1.4, 5.11, 41.4], [0.4, 3.4, 40.3], [2.41, 3.4, 39.05], [1.39, 5.14, 36.03], [0.39, 3.42, 34.83], [2.4, 3.42, 33.62], [1.4, 5.13, 30.57], [0.43, 3.42, 29.3], [2.48, 3.42, 28.23]], "relaxed_positions_A": [[5.03, 3.43, 6.6], [5.51, 6.86, 6.6], [1.41, 6.86, 7.84], [3.1, 3.43, 7.84], [0.02, 3.43, 7.72], [4.5, 6.86, 7.72], [1.02, 2.24, 7.71], [3.49, 1.19, 7.71], [1.02, 4.62, 7.7], [3.49, 5.67, 7.7], [5.39, 6.86, 9.01], [5.15, 3.43, 9.01], [2.03, 6.86, 10.02], [2.48, 3.43, 10.02], [4.53, 3.43, 11.22], [6.0, 0.0, 11.22], [3.0, 6.86, 11.22], [1.51, 3.43, 11.23], [3.96, 5.66, 11.23], [0.56, 4.64, 11.23], [3.96, 1.21, 11.23], [0.56, 2.23, 11.23], [2.46, 3.43, 12.43], [2.05, 0.0, 12.43], [5.07, 3.43, 13.46], [5.47, 0.0, 13.46], [1.51, 6.86, 14.66], [3.01, 3.43, 14.66], [0.0, 3.43, 14.66], [4.52, 0.0, 14.66], [0.96, 2.23, 14.66], [3.56, 1.2, 14.66], [0.96, 4.63, 14.66], [3.56, 5.66, 14.66], [5.47, 0.0, 15.87], [5.07, 3.43, 15.87], [2.05, 0.0, 16.89], [2.46, 3.43, 16.89], [4.52, 3.43, 18.09], [0.0, 0.0, 18.09], [3.01, 0.0, 18.09], [1.51, 3.43, 18.09], [3.97, 5.66, 18.09], [0.55, 4.63, 18.09], [3.97, 1.2, 18.09], [0.55, 2.23, 18.09], [2.46, 3.43, 19.3], [2.05, 0.0, 19.3], [5.07, 3.43, 20.32], [5.47, 0.0, 20.32], [1.49, 6.86, 21.52], [3.0, 3.43, 21.53], [6.01, 3.43, 21.53], [4.51, 6.86, 21.52], [0.96, 2.23, 21.53], [3.55, 1.2, 21.53], [0.96, 4.63, 21.53], [3.55, 5.66, 21.53], [5.47, 6.86, 22.72], [5.06, 3.43, 22.74], [1.99, 6.86, 23.77], [2.41, 3.43, 23.8], [4.44, 3.43, 25.0], [-0.02, 6.86, 24.95], [3.01, 6.86, 24.92], [1.44, 3.43, 24.99], [3.96, 5.65, 24.85], [0.49, 4.63, 25.01], [3.96, 1.2, 24.85], [0.49, 2.22, 25.01], [2.38, 3.43, 26.22], [2.14, 6.86, 26.2], [4.99, 6.83, 41.62], [3.99, 5.11, 40.52], [6.01, 5.11, 39.27], [4.98, 6.86, 36.25], [3.98, 5.14, 35.05], [5.99, 5.14, 33.84], [4.8, 6.86, 30.71], [3.79, 5.15, 29.46], [5.75, 5.14, 28.35], [4.99, 3.4, 41.62], [3.99, 1.68, 40.52], [6.01, 1.68, 39.27], [4.98, 3.43, 36.25], [3.98, 1.71, 35.05], [5.99, 1.71, 33.84], [4.79, 3.43, 30.72], [3.79, 1.7, 29.46], [5.75, 1.72, 28.35], [1.98, 1.68, 41.62], [0.98, 6.83, 40.52], [3.0, 6.83, 39.27], [1.97, 1.71, 36.25], [0.97, 6.85, 35.05], [2.98, 6.85, 33.84], [1.79, 1.71, 30.67], [0.81, 6.86, 29.42], [2.83, 6.86, 28.28], [1.98, 5.11, 41.62], [0.98, 3.4, 40.52], [3.0, 3.4, 39.27], [1.97, 5.14, 36.25], [0.97, 3.42, 35.05], [2.98, 3.42, 33.84], [1.79, 5.14, 30.67], [0.81, 3.43, 29.41], [2.84, 3.43, 28.3]], "largest_force_eV_per_A": 0.074}, "run_times": ["structure search with the learned potential PET-MAD and D3 (108 atoms): 325 s on 16 vCPUs (AMD EPYC).", "r²SCAN+rVV10 potentials and edges of a bulk crystal in our DFT code (12 atoms): 15 s on 16 vCPUs (Intel Xeon).", "HSE06 band edges of a bulk crystal in our DFT code (12 atoms): 9 s on 16 vCPUs (AMD EPYC).", "r²SCAN+rVV10 relaxation of a slab in our DFT code, 2 runs (36 to 108 atoms): 188 to 2,072 s each on 16 vCPUs (AMD EPYC, Intel Xeon).", "r²SCAN+rVV10 single point of a slab in our DFT code, 2 runs (36 to 108 atoms): 133 to 857 s each on 16 vCPUs (AMD EPYC).", "r²SCAN+rVV10 relaxation of a slab in our DFT code (72 atoms): 116 s on 16 vCPUs (Intel Xeon).", "r²SCAN+rVV10 single point of a slab in our DFT code (72 atoms): 79 s on 16 vCPUs (AMD EPYC)."]}